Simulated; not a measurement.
{"series": "Diffusion of N along the Σ17 (530)[001] symmetric tilt boundary of metals", "what_changes": "the host", "about": "These values are gathered from the members' own records, and the series may have further members that aren't given here. A pair of members is compared in the methods that have both. The methods disagree on it if two put it in opposite orders, each by more than any stated margin, and it's otherwise too close to tell if one is within that margin. Signs are counted likewise. A percentage is null where the mean size is within the margin. Agreement between methods doesn't show that they're right.", "quantities": [{"quantity": "activation energy in the easiest direction, in eV", "methods_and_checks": ["r²SCAN forms and saddles in the DFT code, from a learned potential's search, with the other methods as single points on those structures, scaled to their own lattices. They're at 0 K, with one defect in a small periodic cell. Each activation energy counts from the lowest state in its own cell, so a boundary that binds the mover can have a higher one than the crystal and still carry more. H, B, C, N and O were made to travel only as interstitials. This sort missed its lab check, of activation energies in metals. Differences between guests in one metal were off by 0.41 eV, or 148% of their measured size. Differences between metals' self-diffusion were off by 0.50 eV, or 54% of their measured size. Most guests' measurements are of the triple product, which includes segregation, and were compared with the route's top over the guest in the perfect crystal. The median of three of our higher-energy boundaries stood for a polycrystal. Each was taken in its easiest direction, though a real polycrystal needs the harder ones too."], "members": [{"member": "Mo (bcc)", "r²SCAN": 1.31, "PBEsol": 1.31, "RPBE": 1.19}, {"member": "W (bcc)", "r²SCAN": 1.22, "PBEsol": 1.28, "RPBE": 1.08}], "agreement": {"margin": 0.05, "all methods": {"on_each_member's_sign": {"agree": 2, "disagree": 0}, "on_each_pair's_order": {"agree": 0, "disagree": 0, "too_close_to_tell": 1}}, "PBEsol against r²SCAN": {"on_each_member's_sign": {"agree": 2, "disagree": 0}, "on_each_pair's_order": {"agree": 0, "disagree": 0, "too_close_to_tell": 1}, "mean_difference": 0.03, "mean_absolute_difference_as_percent_of_the_mean_size": 2.4, "mean_absolute_difference_in_changes_between_members_as_percent_of_their_mean_size": 66.7}, "RPBE against r²SCAN": {"on_each_member's_sign": {"agree": 2, "disagree": 0}, "on_each_pair's_order": {"agree": 1, "disagree": 0}, "mean_difference": -0.13, "mean_absolute_difference_as_percent_of_the_mean_size": 10.3, "mean_absolute_difference_in_changes_between_members_as_percent_of_their_mean_size": 22.2}}}, {"quantity": "segregation energy of the lowest state, in eV (negative where it's bound)", "methods_and_checks": ["r²SCAN forms and saddles in the DFT code, from a learned potential's search, with the other methods as single points on those structures, scaled to their own lattices. They're at 0 K, with one defect in a small periodic cell. Each activation energy counts from the lowest state in its own cell, so a boundary that binds the mover can have a higher one than the crystal and still carry more. H, B, C, N and O were made to travel only as interstitials. This sort missed its lab check, of activation energies in metals. Differences between guests in one metal were off by 0.41 eV, or 148% of their measured size. Differences between metals' self-diffusion were off by 0.50 eV, or 54% of their measured size. Most guests' measurements are of the triple product, which includes segregation, and were compared with the route's top over the guest in the perfect crystal. The median of three of our higher-energy boundaries stood for a polycrystal. Each was taken in its easiest direction, though a real polycrystal needs the harder ones too."], "members": [{"member": "Mo (bcc)", "r²SCAN": -1.95, "PBEsol": -1.89, "RPBE": -1.78}, {"member": "W (bcc)", "r²SCAN": -2.59, "PBEsol": -2.5, "RPBE": -2.37}], "agreement": {"margin": 0.05, "all methods": {"on_each_member's_sign": {"agree": 2, "disagree": 0}, "on_each_pair's_order": {"agree": 1, "disagree": 0}}, "PBEsol against r²SCAN": {"on_each_member's_sign": {"agree": 2, "disagree": 0}, "on_each_pair's_order": {"agree": 1, "disagree": 0}, "mean_difference": 0.075, "mean_absolute_difference_as_percent_of_the_mean_size": 3.3, "mean_absolute_difference_in_changes_between_members_as_percent_of_their_mean_size": 4.7}, "RPBE against r²SCAN": {"on_each_member's_sign": {"agree": 2, "disagree": 0}, "on_each_pair's_order": {"agree": 1, "disagree": 0}, "mean_difference": 0.195, "mean_absolute_difference_as_percent_of_the_mean_size": 8.6, "mean_absolute_difference_in_changes_between_members_as_percent_of_their_mean_size": 7.8}}}, {"quantity": "activation energy in the easiest direction less the perfect crystal's, in eV", "methods_and_checks": ["r²SCAN forms and saddles in the DFT code, from a learned potential's search, with the other methods as single points on those structures, scaled to their own lattices. They're at 0 K, with one defect in a small periodic cell. Each activation energy counts from the lowest state in its own cell, so a boundary that binds the mover can have a higher one than the crystal and still carry more. H, B, C, N and O were made to travel only as interstitials. This sort missed its lab check, of activation energies in metals. Differences between guests in one metal were off by 0.41 eV, or 148% of their measured size. Differences between metals' self-diffusion were off by 0.50 eV, or 54% of their measured size. Most guests' measurements are of the triple product, which includes segregation, and were compared with the route's top over the guest in the perfect crystal. The median of three of our higher-energy boundaries stood for a polycrystal. Each was taken in its easiest direction, though a real polycrystal needs the harder ones too."], "members": [{"member": "Mo (bcc)", "r²SCAN": 0.52, "PBEsol": 0.52, "RPBE": 0.51}, {"member": "W (bcc)", "r²SCAN": 0.39, "PBEsol": 0.52, "RPBE": 0.4}], "agreement": {"margin": 0.05, "all methods": {"on_each_member's_sign": {"agree": 2, "disagree": 0}, "on_each_pair's_order": {"agree": 0, "disagree": 0, "too_close_to_tell": 1}}, "PBEsol against r²SCAN": {"on_each_member's_sign": {"agree": 2, "disagree": 0}, "on_each_pair's_order": {"agree": 0, "disagree": 0, "too_close_to_tell": 1}, "mean_difference": 0.065, "mean_absolute_difference_as_percent_of_the_mean_size": 14.3, "mean_absolute_difference_in_changes_between_members_as_percent_of_their_mean_size": 100.0}, "RPBE against r²SCAN": {"on_each_member's_sign": {"agree": 2, "disagree": 0}, "on_each_pair's_order": {"agree": 1, "disagree": 0}, "mean_difference": 0.0, "mean_absolute_difference_as_percent_of_the_mean_size": 2.2, "mean_absolute_difference_in_changes_between_members_as_percent_of_their_mean_size": 15.4}}}, {"quantity": "activation energy of that mover's dilute flux in the easiest direction less the perfect crystal's, in eV (with the segregation energy counted)", "methods_and_checks": ["r²SCAN forms and saddles in the DFT code, from a learned potential's search, with the other methods as single points on those structures, scaled to their own lattices. They're at 0 K, with one defect in a small periodic cell. Each activation energy counts from the lowest state in its own cell, so a boundary that binds the mover can have a higher one than the crystal and still carry more. H, B, C, N and O were made to travel only as interstitials. This sort missed its lab check, of activation energies in metals. Differences between guests in one metal were off by 0.41 eV, or 148% of their measured size. Differences between metals' self-diffusion were off by 0.50 eV, or 54% of their measured size. Most guests' measurements are of the triple product, which includes segregation, and were compared with the route's top over the guest in the perfect crystal. The median of three of our higher-energy boundaries stood for a polycrystal. Each was taken in its easiest direction, though a real polycrystal needs the harder ones too."], "members": [{"member": "Mo (bcc)", "r²SCAN": -1.43, "PBEsol": -1.38, "RPBE": -1.28}, {"member": "W (bcc)", "r²SCAN": -2.19, "PBEsol": -1.98, "RPBE": -1.97}], "agreement": {"margin": 0.05, "all methods": {"on_each_member's_sign": {"agree": 2, "disagree": 0}, "on_each_pair's_order": {"agree": 1, "disagree": 0}}, "PBEsol against r²SCAN": {"on_each_member's_sign": {"agree": 2, "disagree": 0}, "on_each_pair's_order": {"agree": 1, "disagree": 0}, "mean_difference": 0.13, "mean_absolute_difference_as_percent_of_the_mean_size": 7.2, "mean_absolute_difference_in_changes_between_members_as_percent_of_their_mean_size": 21.1}, "RPBE against r²SCAN": {"on_each_member's_sign": {"agree": 2, "disagree": 0}, "on_each_pair's_order": {"agree": 1, "disagree": 0}, "mean_difference": 0.185, "mean_absolute_difference_as_percent_of_the_mean_size": 10.2, "mean_absolute_difference_in_changes_between_members_as_percent_of_their_mean_size": 9.2}}}]}